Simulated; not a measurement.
{"subject": "The ideal tensile strength of the (11-21)[1-100] symmetric tilt boundary of Ti (hcp), with O as an interstitial", "series": ["Tensile strength of the (11-21)[1-100] symmetric tilt boundary of Ti (hcp) with guests, at 4.0 atoms per nm²", "Tensile strength of grain boundaries of Ti (hcp) with O"], "method": "Plane-wave PAW DFT in VASP 6.6.1 (our patched build, which its runs name), at 0 K, without vibrations or spin–orbit coupling. A periodic bicrystal is stretched along its boundaries' normal, with its width held at the bulk's and no shear strain, and its atoms are relaxed at each step. The strength is the highest normal stress on that path. r²SCAN, PBEsol and RPBE each have a path of their own, on their own lattice and with their own random shaking. The cell is too small for a crack or a dislocation to start locally, so this is an ideal strength, far above a real one. The cell has 36 sites, is 5.1 Å across at its narrowest, and has two equivalent boundaries about 13 Å apart. Their starting form was proposed by a search on potentials, relaxed by DFT in our DFT code, and scaled to VASP's lattice. Strains count from that clean cell's height. Each boundary has one O atom for every 0.25 nm², started at the site that was lowest for it in a wider cell, though another may be lower at this coverage. Whether so much would gather there isn't tested. A large guest's path starts compressed, and that of a small one on a site may start stretched. The clean boundary is pulled in the same cell, which may be wider than its smallest repeat, and so weaker. The steps are of 3% strain, until the stress has fallen by a fifth, or for three steps after its highest. A bicrystal goes on past such a fall while it has slid more than it has opened, and for up to six steps after its highest while its stress is rising again. Two more, of 1.5% and 0.75%, then start from the highest point so far, and from any earlier peak that it fell a fifth from. Each step's start is shaken by 0.02 Å, and relaxed without symmetry, by an optimiser of ours, to 0.008 eV/Å, or until its stress is 30% under the highest. So a stress that is marked as not fully relaxed shows only where we stopped, and might have fallen to nothing. No test for saddles follows, and the highest point usually lies slightly past an instability. The datasets are O and Ti_sv, the cutoff is 520 eV, and the Gaussian smearing is 0.15 eV. The bicrystal's mesh is 6×6×1. Stresses are corrected for the basis's own (Pulay) stress, which was found from the bulk's energies, and is +0.1 GPa in r²SCAN. The k-points that are listed for the lattice's runs are counted before the crystal's symmetry reduced them. The paths have no spin. r²SCAN's highest point is also solved from a start with parallel moments on its transition metals, though a rough first run in PBEsol can remove weak ones.", "known_errors": "In our tests, other shaking and a finer k-mesh changed 15 strengths of six boundaries by a median 2%, but one by over 10% (Cu with Bi), and moved Cu's stresses before the peak by up to 9% of its strength, and Al's by about 5%. Merely rerunning an Ir boundary that rearranges changed its strength by up to 12%. Doubling the cell's narrow side lowered the strength of Mo's Σ5 (310) by 11%, and made the Σ3 (111) of Mo and W give way sooner too, but didn't change that of NiAl's Σ5 (310). A second code, our DFT code, with the unstretched cell's height and shear relaxed, gave seven r²SCAN strengths from 5% lower to 0.5% higher. ", "lab_check": "This sort passed its lab check, of the sign of a guest's effect in metals, but with no margin. By the median of two or three boundaries, r²SCAN had the right sign for 36 of 37 pairs of guest and metal that mechanical tests find embrittled, and for 4 of 6 that they find strengthened. Three of those six changes are within 2% of zero, and it wrongly has Th weaken Ir by about 30%. Two more pairs had too few values. Most of the measurements are loose, and the strengths' sizes are unchecked.", "doubts": ["Some of these results are doubtful; see the notes after them."], "the_clean_boundary": {"strain_percent_and_stress_GPa": {"r²SCAN": [[0.0, 0.0], [3.0, 4.8], [6.0, 8.5], [9.0, 11.6], [12.0, 14.1], [15.0, 15.8], [18.0, 16.9], [21.0, 17.7], [24.0, 18.5], [24.75, 18.7], [25.5, 17.6], [27.0, 17.0], [30.0, 18.0], [33.0, 18.5], [36.0, 12.3, "not fully relaxed"]], "PBEsol": [[0.0, 0.0], [3.0, 4.6], [6.0, 8.3], [9.0, 11.2], [12.0, 13.4], [15.0, 15.2], [18.0, 16.5], [21.0, 17.5], [24.0, 18.4], [27.0, 17.5], [30.0, 18.4], [33.0, 18.9], [33.75, 18.8], [34.5, 12.8, "not fully relaxed"], [36.0, 13.1, "not fully relaxed"]], "RPBE": [[0.0, 0.0], [3.0, 4.2], [6.0, 7.4], [9.0, 10.1], [12.0, 12.0], [15.0, 13.5], [18.0, 14.6], [21.0, 15.5], [24.0, 16.0], [25.5, 16.2], [26.25, 15.0], [27.0, 15.2], [30.0, 15.9], [33.0, 10.5, "not fully relaxed"]]}, "last_stress_before_it_first_gave_way_GPa": {"PBEsol": 18.4}, "strength_GPa": {"r²SCAN": 18.7, "PBEsol": 18.9, "RPBE": 16.2}, "r²SCAN_at_the_highest_stress": {"mean_sideways_stress_GPa": 14.0, "shear_stress_on_the_plane_GPa": 0.0}, "r²SCAN_structures": {"most_stretched_bond": {"atoms": "Ti–Ti", "length_A": {"at_0_percent": 2.87, "at_the_highest_stress": 3.93}, "its_nearer_atom_from_a_boundary_A": 2.4}, "roomiest_hole": {"at_0_percent": {"radius_to_the_nearest_nucleus_A": 2.0, "that_atom's_first_distance_from_a_boundary_A": 5}, "at_the_highest_stress": {"radius_to_the_nearest_nucleus_A": 2.2, "that_atom's_first_distance_from_a_boundary_A": 2}, "at_36_percent_not_fully_relaxed": {"radius_to_the_nearest_nucleus_A": 3.4, "that_atom's_first_distance_from_a_boundary_A": 2}}, "largest_sideways_slip_between_neighbours_A": {"at_the_highest_stress": 0.7, "at_36_percent_not_fully_relaxed": 1.5}}}, "the_boundary_with_O": {"strain_percent_and_stress_GPa": {"PBEsol": [[0.0, -1.4], [3.0, 3.9], [6.0, 8.1], [9.0, 11.0], [12.0, 13.6], [15.0, 15.6], [18.0, 17.0], [21.0, 18.2], [24.0, 18.3], [24.75, 17.5], [25.5, 17.9, "not fully relaxed"], [27.0, 18.1], [30.0, 11.8, "not fully relaxed"]], "RPBE": [[0.0, -1.1], [3.0, 3.7], [6.0, 7.5], [9.0, 10.1], [12.0, 12.4], [15.0, 13.9], [18.0, 15.1], [21.0, 15.3], [24.0, 15.0], [27.0, 15.5], [30.0, 15.6], [30.75, 9.9, "not fully relaxed"], [31.5, 9.8, "not fully relaxed"], [33.0, 10.6, "not fully relaxed"]]}, "last_stress_before_it_first_gave_way_GPa": {"r²SCAN": 12.0, "RPBE": 15.3}, "strength_GPa": {"PBEsol": 18.3, "RPBE": 15.6}, "r²SCAN_at_the_highest_stress": {"shear_stress_on_the_plane_GPa": 0.8}, "r²SCAN_structures": {"most_stretched_bond": {"atoms": "Ti–Ti", "length_A": {"at_0_percent": 2.88, "at_the_highest_stress": 4.89}, "its_nearer_atom_from_a_boundary_A": 1.8}, "roomiest_hole": {"at_0_percent": {"radius_to_the_nearest_nucleus_A": 2.0, "that_atom's_first_distance_from_a_boundary_A": 6}, "at_the_highest_stress": {"radius_to_the_nearest_nucleus_A": 2.5, "that_atom's_first_distance_from_a_boundary_A": 3}, "at_33_percent_not_fully_relaxed": {"radius_to_the_nearest_nucleus_A": 3.2, "that_atom's_first_distance_from_a_boundary_A": 2}}, "largest_sideways_slip_between_neighbours_A": {"at_the_highest_stress": 1.7, "at_33_percent_not_fully_relaxed": 2.5}}}, "result": {"strength_GPa": {"PBEsol": 18.3, "RPBE": 15.6}, "change_from_the_clean_boundary_percent": {"PBEsol": -3.4, "RPBE": -4.0}}, "structure": {"about": "The bicrystal at its highest stress, relaxed in r²SCAN, in Cartesian Å. Its boundaries began near 0.5 and 0.0 of its height.", "cell": [[5.091, 0.0, 0.0], [2.546, 4.871, 0.0], [0.0, 0.0, 32.666]], "atoms": ["Ti 2.02 -0.02 -0.31", "Ti 4.13 2.06 0.19", "Ti 4.71 -0.70 1.52", "Ti 5.61 2.21 3.05", "Ti 3.29 0.53 3.99", "Ti 2.70 3.35 4.71", "Ti 5.88 1.29 5.79", "Ti 5.92 4.33 6.79", "Ti 2.86 2.29 7.67", "Ti 0.97 0.17 8.65", "Ti 5.55 3.01 9.53", "Ti 3.03 1.17 10.52", "Ti 3.67 3.98 11.60", "Ti 0.54 1.93 12.32", "Ti 5.87 5.10 13.25", "Ti 4.22 3.17 14.82", "Ti 2.24 5.24 16.18", "Ti 1.83 2.45 16.66", "Ti 4.87 4.54 17.46", "Ti 4.11 1.97 18.54", "Ti 2.17 4.14 19.25", "Ti 1.56 1.42 19.79", "Ti 4.78 3.83 20.87", "Ti 4.21 1.06 21.47", "Ti 2.21 3.18 22.24", "Ti 1.61 0.46 23.29", "Ti 4.71 2.60 24.14", "Ti 6.77 4.69 24.89", "Ti 2.23 1.97 25.73", "Ti 4.17 4.12 26.78", "Ti 4.71 1.37 27.55", "Ti 6.70 3.48 28.15", "Ti 2.27 1.02 29.23", "Ti 4.21 3.17 29.77", "Ti 4.81 0.46 30.49", "Ti 6.60 2.75 31.57", "O 3.18 2.60 20.39", "O 0.66 -0.17 28.64"]}, "notes_on_the_results": {"doubts": ["Of its clean, unstrained form in our DFT code: few or none of the search's random starts led straight to this form, so a lower one may well exist.", "Of its clean, unstrained form in our DFT code: the grains are distorted even in their middles (an atom's neighbours lie up to 0.14 Å from their places), so the two boundaries interact.", "In our wider cell the boundary hardly binds this guest, if at all, so it's unlikely to reach this coverage.", "In r²SCAN and RPBE, the boundary with O gave way in part before its highest stress, so that is a rearranged structure's, and may depend much on the steps and the shaking.", "In r²SCAN, the boundary with O has another spin state at its highest stress, 1.037 eV below the one that was relaxed, with moments of up to 1.2 μB. Its strength in that state may differ.", "In PBEsol, the boundary with O left its starting form before its highest stress, as neighbours slid by over 1 Å, so that is a rearranged structure's.", "In PBEsol, the clean boundary gave way in part before its highest stress, so that is a rearranged structure's, and may depend much on the steps and the shaking."]}, "run_times": ["r²SCAN stresses of the perfect crystal, for its lattice, in VASP (2 atoms): 278 s on 16 vCPUs (AMD EPYC).", "PBEsol stresses of the perfect crystal, for its lattice, in VASP (2 atoms): 99 s on 16 vCPUs (AMD EPYC).", "RPBE stresses of the perfect crystal, for its lattice, in VASP (2 atoms): 152 s on 16 vCPUs (AMD EPYC).", "r²SCAN relaxation in VASP, 29 runs (36 to 38 atoms): 1,229 to 16,434 s each on 32 vCPUs (AMD EPYC, Intel Xeon).", "r²SCAN single point from other starting moments in VASP, 2 runs (36 to 38 atoms): 5,981 to 6,169 s each on 32 vCPUs (AMD EPYC, Intel Xeon).", "PBEsol relaxation in VASP, 28 runs (36 to 38 atoms): 687 to 11,240 s each on 32 vCPUs (AMD EPYC, Intel Xeon).", "RPBE relaxation in VASP, 28 runs (36 to 38 atoms): 1,129 to 9,631 s each on 32 vCPUs (AMD EPYC, Intel Xeon)."]}